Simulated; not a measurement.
{"material": "I4/mmm KrF₂(101) on Immm K₂PtS₂(011)", "family": "junctions of semiconductors and insulators", "design": {"substrate": "K2PtS2", "film": "KrF2", "fit": 1}, "method": "Our DFT code. r²SCAN+rVV10 with PAW at 480 eV and a dipole correction, on two stoichiometric slabs that meet at one interface, in vacuum. A metal's slab is about 12 Å thick, and another's about 18 to 22 Å, or less in the densest crystals. The learned potential PET-MAD, with D3, thins the strained film, relaxes each slab's far face, and searches the placings of a few stored endings. It moves a magnetic metal, and some other magnets, only as a whole, and those thin as a usual metal does. For up to three pairs of endings, DFT then relaxes up to 6 Å on each side of the interface, with the rest of the film rigid, and the same atoms of each slab alone. The values are those of the pair with the highest work of separation less the cost of its two cuts, which is the potential's less what the bare slabs gain in DFT. Band edges are the unstrained bulk crystals' in HSE06, plus spin–orbit shifts from r²SCAN in VASP where an element is as heavy as Cu (in a magnet, only with Se, Br, Te or I). They are lined up by the atoms' potentials in each slab's middle, and followed to the interface along any field there. Where a metal's carriers enter r²SCAN's own bands, they are read just behind the relaxed atoms. The crystals were relaxed once beforehand in VASP's r²SCAN+rVV10, and PET-MAD ranked their faces.", "check_against_measurements": {"summary": "The valence offsets were compared with published measurements on 103 pairs, whatever face was measured, and the conduction offsets on 40, many of them derived from measured gaps. They were 0.91 and 0.93 eV off (root mean square). Half of the valence offsets were within 0.38 eV, but 19 missed by over 1 eV, and the worst by 3.9 eV. Sorted afterwards, those with a face that is said to be made neutral by a partly filled plane, or with a warning of a field, did no better than predicting no change, and those with a gap of over 6 eV were about 1.2 eV off. The work and the dipole are unchecked. About a fifth of the library was added after this comparison: most of its magnets, ordered alloys and semimetals, every crystal of over 24 atoms, and those with Pr, Nd or a noble gas.", "properties": {"valence offset": {"bar": "missed, with a mean error in a change of 0.92 eV, against a bar of 0.35 and 1.76 for predicting no change", "least_change_taken_as_resolved": "0.95 eV"}, "conduction offset": {"bar": "missed, with a mean error in a change of 0.70 eV, against a bar of 0.35 and 1.42 for predicting no change", "least_change_taken_as_resolved": "0.95 eV"}}}, "known_limit": "Our DFT code often warns that a k-mesh, which is shifted off Γ, lacks the crystal's symmetry. For 107 bulk crystals with that warning, the HSE06 gaps were within 0.1 eV of VASP's. Its effect on the slabs is untested.", "no_result": "In the learned potential PET-MAD the two crystals' atoms mix at once, so the search found no abrupt interface.", "run_times": ["HSE06 band edges of a bulk crystal in our DFT code, 2 runs (3 to 5 atoms): 5 to 16 s each on 16 vCPUs (AMD EPYC, Intel Xeon).", "r²SCAN+rVV10 potentials and edges of a bulk crystal in our DFT code, 2 runs (3 to 5 atoms): 4 to 10 s each on 16 vCPUs (AMD EPYC, Intel Xeon)."]}